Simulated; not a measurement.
{"formula": "Rb2SnO2", "space_group": "P-1", "property": "orbital make-up of the electronic states", "method": {"name": "r²SCAN, with Löwdin's projections of the states", "program": "our DFT code", "known_error": "In our tests on 61 crystals, our DFT code and VASP agreed within 0.05 eV on a centre and 1 point on a share nine times in ten, but another choice of orbitals often changes a share by 10 to 60% of itself, and typically moves a centre by 0.1 eV, or by 0.3 for an early metal's d and 0.7 for a metal's p."}, "notes": ["Our DFT code projects the states on free atoms' orbitals, made orthogonal by Löwdin's method, and our own script averages over energy, so counts and shares are approximate.", "A shell's centre is the mean energy of the middle 80% of its filled states, over all its element's atoms, and its marks are the means around their 10% and 90% points. Its count includes its share of the bonds, so a formally empty shell has one too.", "What a shell has below the lowest energy that is counted, as in the 2s bands of N, O and F, is left out, so its count can be short.", "Energies are from the valence-band top, and states are counted down to −12 eV, or −17 for Rb 4p and Sn 5s. A shell may have gaps between its marks, so its centre is a mean and needn't be a level. Weight in a distant band can pull a mark far out, and the centre too.", "The shares of the highest filled and the lowest empty state are means over any states that are degenerate with them. Those within 0.3 eV can differ, since a flatter band nearby can outweigh that state.", "The rest of the states lies in shells that aren't named, such as most elements' outer s, or in no orbital, as between the atoms. Most metals' empty p shells aren't projected on, so their neighbours' counts and shares take in part of that weight.", "These states are calculated without spin–orbit coupling, which would split Rb 4p and Sn 5p.", "The remaining notes are on the crystal's structure and ground state.", "The gap in r²SCAN is typically 20 to 30% too narrow, by our tests."], "structure": {"cell": {"a": 7.422, "b": 7.752, "c": 10.324, "alpha": 76.44, "beta": 71.33, "gamma": 61.57}, "sites": [["Rb", "2i", 0.0062, 0.0605, 0.1923], ["Rb", "2i", 0.0393, 0.5743, 0.1371], ["Rb", "2i", 0.4812, 0.4569, 0.8212], ["Rb", "2i", 0.4937, 0.7517, 0.4893], ["Sn", "2i", 0.0074, 0.3056, 0.4711], ["Sn", "2i", 0.4498, 0.9442, 0.8827], ["O", "2i", 0.1647, 0.4877, 0.3828], ["O", "2i", 0.1988, 0.5929, 0.6461], ["O", "2i", 0.2861, 0.7898, 0.9828], ["O", "2i", 0.3138, 0.1791, 0.0084]], "relaxed_in": "r²SCAN", "starting_structure": "a guess, made by putting other elements into another crystal's structure, and relaxing or resizing it with learned potentials"}, "values": {"filled_shells": {"Rb 4p": {"electrons_per_atom": 5.9, "centre_eV": -11.22, "lower_mark_eV": -11.6, "upper_mark_eV": -10.9}, "Sn 5s": {"electrons_per_atom": 1.3, "centre_eV": -5.09, "lower_mark_eV": -6.8, "upper_mark_eV": -0.6}, "Sn 5p": {"electrons_per_atom": 1.5, "centre_eV": -2.58, "lower_mark_eV": -4.4, "upper_mark_eV": -0.4}, "O 2p": {"electrons_per_atom": 5.2, "centre_eV": -2.42, "lower_mark_eV": -5.0, "upper_mark_eV": -1.2}}, "shares_within_0.3_eV_of_the_valence_band_top_percent": {"O 2p": 47, "Sn 5p": 26, "Sn 5s": 20, "the rest": 7}, "shares_within_0.3_eV_of_the_conduction_band_bottom_percent": {"Sn 5p": 53, "O 2p": 12, "Sn 5s": 1, "the rest": 34}, "shares_of_the_highest_filled_state_percent": {"O 2p": 47, "Sn 5p": 25, "Sn 5s": 22, "the rest": 6}, "shares_of_the_lowest_empty_state_percent": {"Sn 5p": 51, "O 2p": 13, "the rest": 36}}, "ground_state": {"method": "r²SCAN", "program": "our DFT code", "energy_above_hull_meV_per_atom": 0, "magnetic_order": "none"}, "notes_on_the_results": {"notes": ["The highest energy at which Rb 4p holds most of the states is −10.78 eV, and the next band begins 3.95 eV above that."]}, "run_times": {"this_property": ["Our DFT code, r²SCAN single point with density of states (20 atoms, 48 k-points, 432-point k-mesh for the density of states): 97 s on 16 vCPUs (Intel Xeon)."]}}